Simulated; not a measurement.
{"material": "Cmc2₁ Si₂N₂O(010) on P6₃mc BeO(11-20)", "family": "junctions of semiconductors and insulators", "design": {"substrate": "BeO", "film": "Si2N2O", "fit": 1}, "method": "One abrupt interface between two stoichiometric slabs in vacuum, at 0 K, with the film strained to the substrate. Each crystal was relaxed beforehand in r²SCAN+rVV10 in VASP. The learned potential PET-MAD ranked its faces and endings, and with D3 chose the arrangement, and but for a ferromagnet set the film's thinning and inner displacements and each slab's far face, which DFT holds as they are. r²SCAN+rVV10 in our DFT code (PAW, 480 eV, dipole correction) relaxed up to 6 Å on each side of the interface, and the same atoms of each slab alone, for up to three pairs of endings. The values are those of the pair with the highest work of separation less what its two cuts cost in the potential. Band edges are those of the unstrained bulk crystals in HSE06, plus any spin–orbit shift from r²SCAN in VASP, lined up by the atoms' potentials in each slab's middle, and followed to the interface along any field there.", "check_against_measurements": {"summary": "The valence offsets were compared with published measurements on 103 pairs, whatever face was measured, and the conduction offsets on 40, many of them derived from measured gaps. They were 0.91 and 0.93 eV off (root mean square). Half of the valence offsets were within 0.38 eV, but 19 missed by over 1 eV, and the worst by 3.9 eV. Sorted afterwards, those with a face that is said to be made neutral by a partly filled plane, or with a warning of a field, did no better than predicting no change, and those with a gap of over 6 eV were about 1.2 eV off. The work and the dipole are unchecked. About a fifth of the library was added after this comparison: most of its magnets, ordered alloys and semimetals, every crystal of over 24 atoms, and those with Pr, Nd or a noble gas.", "properties": {"valence offset": {"bar": "missed, with a mean error in a change of 0.92 eV, against a bar of 0.35 and 1.76 for predicting no change", "least_change_taken_as_resolved": "0.95 eV"}, "conduction offset": {"bar": "missed, with a mean error in a change of 0.70 eV, against a bar of 0.35 and 1.42 for predicting no change", "least_change_taken_as_resolved": "0.95 eV"}}}, "known_limit": "Where a line on other endings gives only their values, their warnings weren't printed. Such an ending may have a field, charge in its bands, next to no gap or rearranged atoms, as about half of those in a test of junctions did.", "warnings": ["Nothing tests whether the two crystals would react, or whether this interface could be grown. Other faces, endings or oxygen contents can give very different values."], "substrate": {"formula": "BeO", "space_group": "P6_3mc", "lattice_lengths_A": [2.689, 2.689, 4.366], "face": "(11-20)", "cells_in_the_ending": 1, "outer_planes_before_relaxing": "Be₂O₂, Be₂O₂ at 1.3 Å, Be₂O₂ at 2.7 Å", "hse06_gap_eV": 9.59, "spin_orbit_coupling_included": false, "bare_ionisation_energy_eV": 8.56, "bare_electron_affinity_eV": -1.03}, "film": {"formula": "Si2N2O", "space_group": "Cmc2_1", "lattice_lengths_A": [8.874, 5.489, 4.849], "face": "(010)", "cells_in_the_ending": 1, "outer_planes_before_relaxing": "Si₂N₂, O at 0.5 Å, O at 0.9 Å, Si₂N₂ at 1.3 Å", "hse06_gap_eV": 6.65, "spin_orbit_coupling_included": false, "bare_ionisation_energy_eV": 7.8, "bare_electron_affinity_eV": 1.15}, "fit": "1 cell of Si₂N₂O(010) on 2 of BeO(11-20), with [001] along [1-100], in 40.7 Å² and 166 atoms; the film is strained by −1.6% and −4.0% in the plane and +1.1% along its normal", "values": {"valence_offset_eV": 1.84, "conduction_offset_eV": -1.1, "work_of_separation_J_per_m2": 2.7, "shortest_distance_across_A": 1.64, "interface_dipole_eV": 1.08, "alignment": "straddling (type I), with the lower conduction edge in Si₂N₂O and the higher valence edge in Si₂N₂O"}, "standard_errors": {"work_of_separation_J_per_m2": 0.14, "valence_offset_eV": 0.11, "conduction_offset_eV": 0.11, "interface_dipole_eV": 0.13, "shortest_distance_across_A": 0.01}, "definitions": {"valence_offset_eV": "The film's valence edge less the substrate's.", "conduction_offset_eV": "The film's conduction edge less the substrate's.", "work_of_separation_J_per_m2": "The energy to part the interface into two relaxed slabs, with the film still strained.", "shortest_distance_across_A": "The shortest distance between an atom of the substrate and one of the film.", "interface_dipole_eV": "How far joining raises the film's levels against the substrate's, from where a common vacuum level puts them.", "standard_errors": "Rough allowances for tied endings, a field in a slab or charge in r²SCAN's bands. They aren't statistical, and leave out the method's own error."}, "search": ["the learned potential PET-MAD, with D3's dispersion, relaxed 32 placings of 2 pairs of endings, and has a work of separation of 2.80 J/m² for this one", "BeO ends, before relaxing and in one cell of its face, in Be₂O₂, Be₂O₂ at 1.3 Å, Be₂O₂ at 2.7 Å", "Si₂N₂O ends, before relaxing and in one cell of its face, in Si₂N₂, O at 0.5 Å, O at 0.9 Å, Si₂N₂ at 1.3 Å"], "other_endings": ["in the same DFT with Si₂N₂O ending in O, Si₂N₂ at 0.4 Å, Si₂N₂ at 1.9 Å, O at 2.3 Å, which ranks 0.04 J/m² behind: valence offset +2.06 eV, conduction offset −0.89 eV, dipole +0.83 eV and work of separation 2.98 J/m²", "another pair of endings ties with the first, in this ranking or in the potential's alone, so its values could have come first"], "bonding": "shortest distance across 1.64 Å (N–Be, the film's atom first); contacts within 1.17 times their covalent radii and 0.7 Å of both atoms' shortest: N–Be 4.9 per nm² at 1.64–1.67 Å, O–Be 2.5 per nm² at 1.69 Å, Si–O 4.9 per nm² at 1.72–1.74 Å, Si–Be 2.5 per nm² at 2.37 Å", "structure": {"cell_A": [[0.0, 4.657, 0.0], [-8.732, 0.0, 0.0], [0.0, 0.0, 48.0]], "symbols": "Be Be O O Be Be O O Be Be O O Be Be O O Be Be O O Be Be O O Be Be O O Be Be O O Be Be O O Be Be O O Be Be O O Be Be O O Be Be O O Be Be O O Be Be O O Be Be O O Be Be O O Be Be O O Be Be O O Be Be O O Be Be O O Be Be O O Be Be O O Be Be O O N N Si Si O O Si Si N N N N Si Si O O Si Si N N N N Si Si O O Si Si N N N N Si Si O O Si Si N N N N Si Si O O Si Si N N N N Si Si O O Si Si N N N N Si Si O O Si Si N N", "substrate_atoms": 96, "positions_from_the_learned_potential_A": [[-0.11, 0.61, 6.95], [-2.29, 4.05, 6.95], [-1.61, 0.76, 6.76], [-3.79, 3.9, 6.77], [-8.73, 3.09, 8.03], [-2.18, 1.57, 8.03], [-1.65, 3.11, 8.06], [-3.83, 1.55, 8.06], [-0.0, 0.77, 9.43], [-2.19, 3.89, 9.43], [-1.65, 0.78, 9.42], [-3.83, 3.88, 9.42], [-0.0, 3.1, 10.76], [-2.18, 1.55, 10.76], [-1.65, 3.1, 10.76], [-3.83, 1.55, 10.76], [-0.0, 0.78, 12.1], [-2.18, 3.88, 12.1], [-1.65, 0.78, 12.1], [-3.83, 3.88, 12.1], [-0.0, 3.1, 13.44], [-2.18, 1.55, 13.44], [-1.65, 3.1, 13.44], [-3.83, 1.55, 13.44], [-0.0, 0.78, 14.79], [-2.18, 3.88, 14.79], [-1.65, 0.78, 14.79], [-3.83, 3.88, 14.79], [-0.0, 3.1, 16.13], [-2.18, 1.55, 16.13], [-1.65, 3.1, 16.13], [-3.83, 1.55, 16.13], [-8.73, 0.77, 17.47], [-2.19, 3.87, 17.47], [-1.65, 0.77, 17.48], [-3.83, 3.88, 17.48], [-0.01, 3.1, 18.82], [-2.17, 1.55, 18.79], [-1.65, 3.09, 18.8], [-3.82, 1.54, 18.85], [-0.01, 0.74, 20.17], [-2.17, 3.85, 20.19], [-1.65, 0.75, 20.19], [-3.81, 3.87, 20.18], [-0.02, 3.14, 21.56], [-2.28, 1.7, 21.26], [-1.6, 3.01, 21.41], [-3.85, 1.5, 21.65], [-4.47, 0.61, 6.95], [-6.66, 4.05, 6.95], [-5.98, 0.76, 6.76], [-8.16, 3.9, 6.77], [-4.36, 3.09, 8.03], [-6.55, 1.57, 8.03], [-6.01, 3.11, 8.06], [-8.19, 1.55, 8.06], [-4.37, 0.77, 9.43], [-6.55, 3.89, 9.43], [-6.02, 0.78, 9.42], [-8.2, 3.88, 9.42], [-4.37, 3.1, 10.76], [-6.55, 1.55, 10.76], [-6.02, 3.1, 10.76], [-8.2, 1.55, 10.76], [-4.37, 0.78, 12.1], [-6.55, 3.88, 12.1], [-6.02, 0.78, 12.1], [-8.2, 3.88, 12.1], [-4.37, 3.1, 13.44], [-6.55, 1.55, 13.44], [-6.02, 3.1, 13.44], [-8.2, 1.55, 13.44], [-4.37, 0.78, 14.79], [-6.55, 3.88, 14.79], [-6.02, 0.78, 14.79], [-8.2, 3.88, 14.79], [-4.37, 3.1, 16.13], [-6.55, 1.55, 16.13], [-6.02, 3.1, 16.13], [-8.2, 1.55, 16.13], [-4.37, 0.77, 17.46], [-6.55, 3.88, 17.45], [-6.01, 0.78, 17.46], [-8.2, 3.88, 17.48], [-4.38, 3.1, 18.82], [-6.55, 1.57, 18.78], [-6.02, 3.11, 18.75], [-8.2, 1.55, 18.85], [-4.39, 0.71, 20.11], [-6.56, 3.88, 20.11], [-6.0, 0.77, 20.11], [-8.2, 3.88, 20.17], [-4.47, 3.18, 21.55], [-6.48, 1.7, 21.33], [-5.97, 3.1, 21.28], [-8.13, 1.5, 21.59], [-8.68, 1.45, 41.15], [-3.56, 1.45, 41.16], [-0.34, 2.96, 40.82], [-3.17, 2.95, 40.82], [-1.75, 3.61, 41.24], [-6.12, 0.95, 40.28], [-7.7, 0.82, 39.96], [-4.54, 0.82, 39.96], [-8.15, 3.84, 39.73], [-4.09, 3.84, 39.73], [-4.3, 1.48, 38.35], [-7.94, 1.48, 38.34], [-4.57, 3.14, 38.22], [-7.66, 3.14, 38.22], [-6.12, 3.53, 37.95], [-1.75, 1.13, 37.53], [-3.3, 0.82, 37.13], [-0.21, 0.82, 37.13], [-3.62, 3.81, 36.97], [-8.62, 3.81, 36.97], [-8.64, 1.48, 35.57], [-3.61, 1.48, 35.57], [-0.22, 3.14, 35.43], [-3.28, 3.14, 35.43], [-1.75, 3.47, 35.03], [-6.12, 1.14, 34.74], [-7.65, 0.81, 34.35], [-4.59, 0.81, 34.35], [-7.97, 3.81, 34.2], [-4.27, 3.81, 34.2], [-4.27, 1.48, 32.8], [-7.97, 1.48, 32.8], [-4.59, 3.14, 32.65], [-7.65, 3.14, 32.65], [-6.12, 3.47, 32.26], [-1.75, 1.14, 31.97], [-3.29, 0.81, 31.57], [-0.22, 0.81, 31.57], [-3.6, 3.81, 31.43], [-8.64, 3.81, 31.43], [-8.64, 1.48, 30.02], [-3.61, 1.48, 30.02], [-0.22, 3.14, 29.88], [-3.28, 3.14, 29.88], [-1.75, 3.47, 29.48], [-6.12, 1.14, 29.19], [-7.65, 0.81, 28.8], [-4.59, 0.81, 28.8], [-7.97, 3.81, 28.65], [-4.27, 3.81, 28.65], [-4.23, 1.48, 27.26], [-8.0, 1.48, 27.26], [-4.58, 3.14, 27.11], [-7.66, 3.13, 27.11], [-6.12, 3.44, 26.74], [-1.75, 1.13, 26.22], [-3.32, 0.81, 25.97], [-0.18, 0.8, 25.96], [-3.64, 3.82, 25.88], [-8.59, 3.81, 25.87], [-8.42, 1.49, 24.45], [-3.82, 1.5, 24.46], [-0.18, 3.13, 24.32], [-3.35, 3.14, 24.32], [-1.76, 3.25, 24.15], [-6.11, 1.06, 22.87], [-7.76, 0.73, 23.07], [-4.48, 0.77, 23.08], [-8.2, 3.82, 22.99], [-4.12, 3.83, 23.03]], "relaxed_positions_A": [[-0.11, 0.61, 6.95], [-2.29, 4.05, 6.95], [-1.61, 0.76, 6.76], [-3.79, 3.9, 6.77], [-8.73, 3.09, 8.03], [-2.18, 1.57, 8.03], [-1.65, 3.11, 8.06], [-3.83, 1.55, 8.06], [-0.0, 0.77, 9.43], [-2.19, 3.89, 9.43], [-1.65, 0.78, 9.42], [-3.83, 3.88, 9.42], [-0.0, 3.1, 10.76], [-2.18, 1.55, 10.76], [-1.65, 3.1, 10.76], [-3.83, 1.55, 10.76], [-0.0, 0.78, 12.1], [-2.18, 3.88, 12.1], [-1.65, 0.78, 12.1], [-3.83, 3.88, 12.1], [-0.0, 3.1, 13.44], [-2.18, 1.55, 13.44], [-1.65, 3.1, 13.44], [-3.83, 1.55, 13.44], [-0.0, 0.78, 14.79], [-2.18, 3.88, 14.79], [-1.65, 0.78, 14.79], [-3.83, 3.88, 14.79], [-0.0, 3.1, 16.13], [-2.18, 1.55, 16.13], [-1.65, 3.1, 16.13], [-3.83, 1.55, 16.13], [-8.73, 0.77, 17.49], [-2.18, 3.87, 17.48], [-1.65, 0.77, 17.48], [-3.83, 3.88, 17.48], [-0.01, 3.1, 18.84], [-2.17, 1.55, 18.81], [-1.65, 3.09, 18.8], [-3.82, 1.54, 18.86], [-0.0, 0.74, 20.2], [-2.17, 3.84, 20.21], [-1.66, 0.75, 20.2], [-3.81, 3.87, 20.19], [-0.02, 3.14, 21.58], [-2.27, 1.68, 21.31], [-1.6, 3.0, 21.41], [-3.85, 1.49, 21.67], [-4.47, 0.61, 6.95], [-6.66, 4.05, 6.95], [-5.98, 0.76, 6.76], [-8.16, 3.9, 6.77], [-4.36, 3.09, 8.03], [-6.55, 1.57, 8.03], [-6.01, 3.11, 8.06], [-8.19, 1.55, 8.06], [-4.37, 0.77, 9.43], [-6.55, 3.89, 9.43], [-6.02, 0.78, 9.42], [-8.2, 3.88, 9.42], [-4.37, 3.1, 10.76], [-6.55, 1.55, 10.76], [-6.02, 3.1, 10.76], [-8.2, 1.55, 10.76], [-4.37, 0.78, 12.1], [-6.55, 3.88, 12.1], [-6.02, 0.78, 12.1], [-8.2, 3.88, 12.1], [-4.37, 3.1, 13.44], [-6.55, 1.55, 13.44], [-6.02, 3.1, 13.44], [-8.2, 1.55, 13.44], [-4.37, 0.78, 14.79], [-6.55, 3.88, 14.79], [-6.02, 0.78, 14.79], [-8.2, 3.88, 14.79], [-4.37, 3.1, 16.13], [-6.55, 1.55, 16.13], [-6.02, 3.1, 16.13], [-8.2, 1.55, 16.13], [-4.37, 0.77, 17.48], [-6.55, 3.88, 17.46], [-6.01, 0.78, 17.47], [-8.2, 3.88, 17.48], [-4.37, 3.1, 18.84], [-6.55, 1.56, 18.79], [-6.02, 3.11, 18.76], [-8.2, 1.54, 18.86], [-4.39, 0.71, 20.14], [-6.55, 3.88, 20.13], [-6.0, 0.77, 20.12], [-8.2, 3.88, 20.18], [-4.47, 3.18, 21.57], [-6.48, 1.69, 21.36], [-5.97, 3.09, 21.29], [-8.13, 1.5, 21.61], [-8.68, 1.46, 41.19], [-3.56, 1.46, 41.2], [-0.34, 2.97, 40.85], [-3.17, 2.96, 40.85], [-1.76, 3.62, 41.27], [-6.12, 0.96, 40.31], [-7.7, 0.83, 39.99], [-4.54, 0.83, 39.99], [-8.15, 3.85, 39.76], [-4.09, 3.85, 39.76], [-4.3, 1.49, 38.38], [-7.94, 1.49, 38.38], [-4.58, 3.15, 38.25], [-7.66, 3.15, 38.25], [-6.12, 3.53, 37.98], [-1.76, 1.14, 37.56], [-3.3, 0.82, 37.16], [-0.21, 0.83, 37.16], [-3.62, 3.82, 37.0], [-8.62, 3.82, 37.0], [-8.64, 1.49, 35.61], [-3.61, 1.49, 35.61], [-0.22, 3.15, 35.46], [-3.29, 3.15, 35.46], [-1.76, 3.47, 35.07], [-6.12, 1.15, 34.78], [-7.65, 0.82, 34.38], [-4.59, 0.82, 34.38], [-7.97, 3.82, 34.23], [-4.27, 3.82, 34.24], [-4.27, 1.49, 32.83], [-7.97, 1.49, 32.83], [-4.59, 3.15, 32.69], [-7.65, 3.15, 32.69], [-6.12, 3.47, 32.29], [-1.76, 1.15, 32.0], [-3.29, 0.82, 31.6], [-0.22, 0.82, 31.61], [-3.61, 3.82, 31.46], [-8.64, 3.82, 31.46], [-8.64, 1.49, 30.06], [-3.61, 1.49, 30.06], [-0.22, 3.15, 29.91], [-3.29, 3.15, 29.91], [-1.76, 3.47, 29.52], [-6.12, 1.15, 29.23], [-7.65, 0.82, 28.83], [-4.59, 0.82, 28.83], [-7.97, 3.82, 28.68], [-4.27, 3.82, 28.69], [-4.24, 1.49, 27.29], [-8.0, 1.49, 27.28], [-4.59, 3.15, 27.14], [-7.65, 3.14, 27.14], [-6.12, 3.46, 26.75], [-1.75, 1.16, 26.25], [-3.32, 0.82, 26.01], [-0.19, 0.82, 26.0], [-3.64, 3.83, 25.9], [-8.6, 3.82, 25.9], [-8.44, 1.5, 24.47], [-3.8, 1.51, 24.49], [-0.19, 3.14, 24.35], [-3.35, 3.15, 24.35], [-1.77, 3.28, 24.14], [-6.11, 1.07, 22.89], [-7.76, 0.74, 23.11], [-4.49, 0.77, 23.12], [-8.19, 3.82, 23.01], [-4.14, 3.83, 23.05]], "largest_force_eV_per_A": 0.044}, "run_times": ["structure search with the learned potential PET-MAD and D3 (166 atoms): 748 s on 16 vCPUs (AMD EPYC).", "r²SCAN+rVV10 potentials and edges of a bulk crystal in our DFT code, 2 runs (4 to 10 atoms): 3 to 12 s each on 16 vCPUs (AMD EPYC).", "HSE06 band edges of a bulk crystal in our DFT code, 2 runs (4 to 10 atoms): 4 to 7 s each on 16 vCPUs (AMD EPYC).", "r²SCAN+rVV10 relaxation of a slab in our DFT code, 5 runs (70 to 166 atoms): 30 to 329 s each on 16 vCPUs (AMD EPYC, Intel Xeon).", "r²SCAN+rVV10 single point of a slab in our DFT code, 5 runs (70 to 166 atoms): 29 to 168 s each on 16 vCPUs (AMD EPYC, Intel Xeon)."]}